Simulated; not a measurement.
{"subject": "Diffusion of Pt along the coincidence interface of Rh(111) with Al-terminated α-Al2O3(0001)", "series": ["Solutes and the host's own atoms diffusing along the coincidence interface of Rh(111) with Al-terminated α-Al2O3(0001), in which the moving element changes", "Diffusion of Pt along interfaces of Rh (fcc), in which the liner or cap changes"], "method": "Plane-wave PAW r²SCAN, at a cutoff of 570 eV, with no spin–orbit coupling, zero-point energy, tunnelling or entropy. The periodic cell has 164 sites and one defect, 9.3 Å from its images. Its size is fixed, as are the atoms at its second interface, 15.2 Å away through the Rh and 9.7 Å on the other side. The perfect crystal's cell has 108 sites, and meshes that are about as dense. A learned potential proposed the defect's forms and the hops between them, some of several atoms at once, from 4.5 Å into the Rh, where heights are negative, to 1.0 Å beyond the interface. The guest wasn't tried on the sites of the Al2O3 or inside that, where it may lie lower. An optimiser of ours then relaxed on r²SCAN's forces the forms that might be lowest, and the forms and saddles of the lowest routes, aiming at 0.03 eV/Å, on 6 k-points and with a Gaussian smearing of 0.25 eV. Those runs had no spin. Hops in which atoms pass from site to site in a ring round the cell were left out. Each relaxed hop was traced from end to end, in steps that move no atom by more than about 1 Å, so a short one may have no points but its ends and its top. No frequencies were calculated. Each energy is a single point on 33 k-points, with a search for lower electronic states, extrapolated from a smearing of 0.15 eV. There the program solves a few k-points and interpolates to the rest, and the search's trials take a coarser mesh. The other methods are such single points on r²SCAN's deciding structures, on 33 k-points, scaled to their own volume of Rh: PBEsol (510 eV, lengths × 0.9943) and RPBE (510 eV, lengths × 1.0142). Lengths, charges and moments are r²SCAN's. A route is a chain of hops that carries Pt on without end, at least partly along the named direction, and its migration barrier is its highest point over that defect's lowest form. A guest and its vacancy or extra atom travel together, within about half the cell's width, so routes on which they part are left out. Each activation energy counts from the lowest state in its own cell, so where the interface binds the mover it can have a higher one than the crystal and still carry more. An activation energy adds the cost of forming that defect from the lowest state of Pt in the same cell, with the host's atoms taken from or given to the perfect crystal.", "known_errors": "In random cases without a gap, a second search, twice as hard and on another potential, changed the easiest direction's value by 0.03 eV on average (2% of the mean value), and by over 0.1 eV in 4 of 32, and the other direction's by 0.02 eV on average (1% of the mean value), and by over 0.1 eV in 3 of 32. In tests, mostly of metals' grain boundaries, a new search in a cell of about twice the area changed the easiest direction's value by 0.15 eV on average (8% of the mean value), and by over 0.1 eV in 7 of 12, and the other direction's by 0.13 eV on average (6% of the mean value), and by over 0.1 eV in 3 of 11. One ordered boundary or interface at 0 K isn't a real one, which is more disordered and has many routes.", "lab_check": "This sort missed its lab check, of activation energies along wires' interfaces. Differences between liners or caps were off by 0.39 eV, or 128% of their measured size. Real liners and caps are often amorphous, and ours are crystals.", "clean_interface": {"method": "r²SCAN", "surface_cells_of_wire_and_partner": [3, 1], "angle_between_their_shortest_lattice_vectors_deg": 30.0, "wire_strain_percent": 0, "partner_principal_strains_percent": [-2.2, -2.2], "wire_thickness_A": 15.2, "partner_thickness_A": 9.7, "wire_atoms_in_a_full_layer": 12, "wire_atoms_added_at_the_interface": 0, "wires_outer_layers": [{"atoms": 12, "spacing_from_the_partners_first_layer_A": 1.94}], "pairs_across_the_interface": {"Rh-Al": {"shortest_A": 2.54, "within_3.16_A": {"pairs_per_nm2": 16.0, "mean_A": 2.54}}, "Rh-O": {"shortest_A": 2.33, "within_2.5_A": {"pairs_per_nm2": 16.0, "mean_A": 2.33}}}, "work_of_separation_J_m2": 1.43, "work_of_parting_one_layer_within_the_wire_J_m2": 4.7, "found_by": "learned potentials' searches over translations and the number of the wire's atoms, with the lowest forms relaxed in r²SCAN. The orientation and termination were chosen, and the interface was kept sharp.", "works_between_the_materials": "They're of this form in a slab with the oxide's far face bare, since a second interface raises them."}, "in_the_perfect_crystal": [{"defect": "Pt on a site", "searched": {"PET-MAD": {"starts": 5, "forms": 1}, "r²SCAN": {"forms": 1}}, "forms": [{"form": "A", "Pt": {"neighbours_A": {"Rh": [2.71, 2.71, 2.71, 2.71, 2.71, 2.71, 2.71, 2.71, 2.71, 2.71, 2.71, 2.71]}, "next_atom_beyond_those_A": 3.8, "Voronoi_volume_A3": 14.0, "from_the_nearest_Rh_site_A": 0.0, "Bader_charge_e": -0.32}, "over_the_lowest_form_eV": {"r²SCAN": 0.0}}], "lowest_form_over_the_lowest_state_of_Pt_here_eV": {"r²SCAN": 0.0, "PBEsol": 0.0, "RPBE": 0.0}}, {"defect": "Pt in place of Rh, with one Rh vacancy", "searched": {"PET-MAD": {"starts": 20, "forms": 4, "paths": 15}, "r²SCAN": {"forms": 5, "paths": 2, "further_tops_looked_at": 6}}, "forms": [{"form": "A", "Pt": {"neighbours_A": {"Rh": [2.66, 2.66, 2.66, 2.66, 2.69, 2.69, 2.73, 2.73, 2.73, 2.73, 2.77]}, "next_atom_beyond_those_A": 3.73, "Voronoi_volume_A3": 15.0, "from_the_nearest_Rh_site_A": 0.06, "Bader_charge_e": -0.31}, "emptiest_Rh_site_before_it_was_emptied": {"neighbours_A": {"Rh": [2.69, 2.69, 2.69, 2.69, 2.69, 2.69, 2.69, 2.69, 2.69, 2.69, 2.69, 2.69]}, "next_atom_beyond_those_A": 3.8, "Voronoi_volume_A3": 13.7}, "nearest_atom_to_that_site_now_A": 2.62, "Pt_to_that_A": 2.62, "over_the_lowest_form_eV": {"r²SCAN": 0.0}}, {"form": "B", "Pt": {"neighbours_A": {"Rh": [2.7, 2.7, 2.7, 2.7, 2.7, 2.71, 2.71, 2.71, 2.71, 2.71, 2.72, 2.72]}, "next_atom_beyond_those_A": 3.8, "Voronoi_volume_A3": 14.0, "from_the_nearest_Rh_site_A": 0.01, "Bader_charge_e": -0.32}, "emptiest_Rh_site_before_it_was_emptied": {"neighbours_A": {"Rh": [2.69, 2.69, 2.69, 2.69, 2.69, 2.69, 2.69, 2.69, 2.69, 2.69, 2.69, 2.69]}, "next_atom_beyond_those_A": 3.8, "Voronoi_volume_A3": 13.7}, "nearest_atom_to_that_site_now_A": 2.63, "Pt_to_that_A": 4.65, "over_the_lowest_form_eV": {"r²SCAN": 0.09}}, {"form": "C", "Pt": {"neighbours_A": {"Rh": [2.69, 2.69, 2.69, 2.7, 2.7, 2.7, 2.7, 2.7, 2.72, 2.72, 2.72, 2.72]}, "next_atom_beyond_those_A": 3.8, "Voronoi_volume_A3": 14.0, "from_the_nearest_Rh_site_A": 0.02, "Bader_charge_e": -0.33}, "emptiest_Rh_site_before_it_was_emptied": {"neighbours_A": {"Rh": [2.69, 2.69, 2.69, 2.69, 2.69, 2.69, 2.69, 2.69, 2.69, 2.69, 2.69, 2.69]}, "next_atom_beyond_those_A": 3.8, "Voronoi_volume_A3": 13.7}, "nearest_atom_to_that_site_now_A": 2.64, "Pt_to_that_A": 3.78, "over_the_lowest_form_eV": {"r²SCAN": 0.09}}], "lowest_form_over_the_lowest_state_of_Pt_here_eV": {"r²SCAN": 1.69, "PBEsol": 1.93, "RPBE": 1.59}, "main_hops": [{"hop": 1, "between_forms": ["A", "A"], "atoms_that_move_A": [["Pt", 2.56]], "Pt_at_the_top": {"neighbours_A": {"Rh": [2.49, 2.49, 2.49, 2.49, 2.9, 2.9, 2.9, 2.9]}, "next_atom_beyond_those_A": 3.54, "Voronoi_volume_A3": 17.4, "Bader_charge_e": -0.22}, "top_over_its_two_ends_eV": {"r²SCAN": [1.82, 1.82]}, "top_over_the_lowest_form_eV": {"r²SCAN": 1.82}}, {"hop": 2, "between_forms": ["A", "C"], "atoms_that_move_A": [["Rh", 2.61]], "Rh_at_the_top": {"neighbours_A": {"Rh": [2.46, 2.46, 2.47, 2.47, 2.87, 2.88, 2.94], "Pt": [2.91]}, "next_atom_beyond_those_A": 3.51, "Voronoi_volume_A3": 17.2, "Bader_charge_e": 0.1}, "top_over_its_two_ends_eV": {"r²SCAN": [1.91, 1.82]}, "top_over_the_lowest_form_eV": {"r²SCAN": 1.91}}], "lowest_route_in_any_direction": {"hops_in_a_repeat": 7, "repeat_A": 2.69, "highest_hop": 2, "migration_barrier_eV": {"r²SCAN": 1.91, "PBEsol": 2.05, "RPBE": 1.76}}}, {"defect": "Pt as an interstitial, or on a site beside an interstitial Rh atom", "not_calculated": "The learned potential put this defect's forms, and any routes that it found, over 1 eV above another's."}], "at_the_interface": [{"defect": "Pt on a site", "searched": {"PET-MAD": {"starts": 20, "forms": 4}, "r²SCAN": {"forms": 4}}, "forms": [{"form": "A", "Pt": {"height_A": -1.01, "neighbours_A": {"O": [2.48], "Al": [2.53], "Rh": [2.63, 2.64, 2.66, 2.66, 2.68, 2.69, 2.69, 2.81, 2.81]}, "next_atom_beyond_those_A": 3.5, "Voronoi_volume_A3": 14.0, "from_the_nearest_Rh_site_A": 0.07, "moment_muB": 0.01}, "over_the_lowest_form_eV": {"r²SCAN": 0.0}}, {"form": "B", "Pt": {"height_A": -3.12, "neighbours_A": {"Rh": [2.7, 2.7, 2.7, 2.71, 2.71, 2.71, 2.71, 2.71, 2.71, 2.73, 2.73, 2.73]}, "next_atom_beyond_those_A": 3.71, "Voronoi_volume_A3": 14.1, "from_the_nearest_Rh_site_A": 0.01, "moment_muB": 0.01}, "over_the_lowest_form_eV": {"r²SCAN": 0.02}}, {"form": "C", "Pt": {"height_A": -3.15, "neighbours_A": {"Rh": [2.68, 2.68, 2.68, 2.69, 2.69, 2.69, 2.7, 2.7, 2.7, 2.7, 2.7, 2.7]}, "next_atom_beyond_those_A": 3.79, "Voronoi_volume_A3": 13.8, "from_the_nearest_Rh_site_A": 0.0, "moment_muB": 0.01}, "over_the_lowest_form_eV": {"r²SCAN": 0.05}}], "lowest_form_over_the_lowest_state_of_Pt_here_eV": {"r²SCAN": 0.0, "PBEsol": 0.0, "RPBE": 0.0}}, {"defect": "Pt in place of Rh, with one Rh vacancy", "searched": {"PET-MAD": {"starts": 82, "forms": 50, "paths": 147}, "r²SCAN": {"forms": 19, "paths": 8, "further_tops_looked_at": 11}}, "forms": [{"form": "A", "Pt": {"height_A": -3.07, "neighbours_A": {"Rh": [2.66, 2.66, 2.69, 2.69, 2.69, 2.7, 2.72, 2.72, 2.72, 2.73, 2.76]}, "next_atom_beyond_those_A": 3.63, "Voronoi_volume_A3": 15.2, "from_the_nearest_Rh_site_A": 0.06, "Bader_charge_e": -0.29, "moment_muB": 0.01}, "emptiest_Rh_site_before_it_was_emptied": {"height_A": -0.97, "neighbours_A": {"O": [2.33], "Al": [2.54], "Rh": [2.61, 2.61, 2.62, 2.62, 2.66, 2.67, 2.71, 2.84, 2.84]}, "next_atom_beyond_those_A": 3.47, "Voronoi_volume_A3": 13.5}, "nearest_atom_to_that_site_now_A": 2.38, "Pt_to_that_A": 2.66, "over_the_lowest_form_eV": {"r²SCAN": 0.0}}, {"form": "B", "Pt": {"height_A": -0.98, "neighbours_A": {"O": [2.4], "Al": [2.56], "Rh": [2.6, 2.62, 2.64, 2.66, 2.68, 2.73, 2.85, 2.89]}, "next_atom_beyond_those_A": 3.44, "Voronoi_volume_A3": 15.2, "from_the_nearest_Rh_site_A": 0.04, "Bader_charge_e": -0.36, "moment_muB": 0.0}, "emptiest_Rh_site_before_it_was_emptied": {"height_A": -0.97, "neighbours_A": {"O": [2.33], "Al": [2.54], "Rh": [2.61, 2.61, 2.62, 2.62, 2.66, 2.67, 2.71, 2.84, 2.84]}, "next_atom_beyond_those_A": 3.47, "Voronoi_volume_A3": 13.5}, "nearest_atom_to_that_site_now_A": 2.37, "Pt_to_that_A": 2.58, "over_the_lowest_form_eV": {"r²SCAN": 0.03}}, {"form": "C", "Pt": {"height_A": -1.0, "neighbours_A": {"O": [2.44], "Al": [2.54], "Rh": [2.61, 2.63, 2.68, 2.68, 2.69, 2.7, 2.75, 2.83]}, "next_atom_beyond_those_A": 3.5, "Voronoi_volume_A3": 15.1, "from_the_nearest_Rh_site_A": 0.09, "Bader_charge_e": -0.38, "moment_muB": 0.0}, "emptiest_Rh_site_before_it_was_emptied": {"height_A": -0.97, "neighbours_A": {"O": [2.33], "Al": [2.54], "Rh": [2.61, 2.61, 2.62, 2.62, 2.66, 2.67, 2.71, 2.84, 2.84]}, "next_atom_beyond_those_A": 3.47, "Voronoi_volume_A3": 13.5}, "nearest_atom_to_that_site_now_A": 2.37, "Pt_to_that_A": 2.54, "over_the_lowest_form_eV": {"r²SCAN": 0.04}}, {"form": "D", "Pt": {"height_A": -1.0, "neighbours_A": {"O": [2.42], "Al": [2.48], "Rh": [2.6, 2.65, 2.66, 2.67, 2.68, 2.69, 2.7, 2.78]}, "next_atom_beyond_those_A": 3.48, "Voronoi_volume_A3": 14.4, "from_the_nearest_Rh_site_A": 0.07, "Bader_charge_e": -0.46, "moment_muB": 0.01}, "emptiest_Rh_site_before_it_was_emptied": {"height_A": -0.97, "neighbours_A": {"O": [2.33], "Al": [2.54], "Rh": [2.61, 2.61, 2.62, 2.62, 2.66, 2.67, 2.71, 2.84, 2.84]}, "next_atom_beyond_those_A": 3.47, "Voronoi_volume_A3": 13.5}, "nearest_atom_to_that_site_now_A": 2.4, "Pt_to_that_A": 2.78, "over_the_lowest_form_eV": {"r²SCAN": 0.04}}, {"form": "E", "Pt": {"height_A": -1.0, "neighbours_A": {"O": [2.45], "Al": [2.51], "Rh": [2.64, 2.65, 2.67, 2.67, 2.68, 2.68, 2.69, 2.81, 2.84]}, "next_atom_beyond_those_A": 3.5, "Voronoi_volume_A3": 14.0, "from_the_nearest_Rh_site_A": 0.08, "Bader_charge_e": -0.44, "moment_muB": 0.01}, "emptiest_Rh_site_before_it_was_emptied": {"height_A": -0.97, "neighbours_A": {"O": [2.33], "Al": [2.54], "Rh": [2.61, 2.61, 2.62, 2.62, 2.66, 2.67, 2.71, 2.84, 2.84]}, "next_atom_beyond_those_A": 3.47, "Voronoi_volume_A3": 13.5}, "nearest_atom_to_that_site_now_A": 2.38, "Pt_to_that_A": 4.62, "over_the_lowest_form_eV": {"r²SCAN": 0.07}}], "lowest_form_over_the_lowest_state_of_Pt_here_eV": {"r²SCAN": 0.97, "PBEsol": 1.02, "RPBE": 0.85}, "main_hops": [{"hop": 1, "between_forms": ["one that isn't listed", "one that isn't listed"], "atoms_that_move_A": [["Rh", 2.66]], "Rh_at_the_top": {"height_A": -1.92, "neighbours_A": {"Rh": [2.5, 2.5, 2.52, 2.52, 2.77, 2.94, 2.97], "Pt": [2.79], "Al": [2.79]}, "next_atom_beyond_those_A": 3.47, "Voronoi_volume_A3": 16.7, "Bader_charge_e": -0.06, "moment_muB": 0.07}, "top_over_the_lowest_form_eV": {"r²SCAN": 1.62}}, {"hop": 2, "between_forms": ["B", "one that isn't listed"], "atoms_that_move_A": [["Rh", 2.48]], "Rh_at_the_top": {"height_A": -0.98, "neighbours_A": {"Rh": [2.43, 2.43, 2.46, 2.79, 2.86], "O": [2.67, 2.7], "Al": [2.68]}, "next_atom_beyond_those_A": 3.3, "Voronoi_volume_A3": 16.5, "Bader_charge_e": 0.1, "moment_muB": 0.51}, "top_over_the_lowest_form_eV": {"r²SCAN": 1.64}}, {"hop": 3, "between_forms": ["one that isn't listed", "one that isn't listed"], "atoms_that_move_A": [["Rh", 2.52]], "Rh_at_the_top": {"height_A": -0.98, "neighbours_A": {"Rh": [2.42, 2.48, 2.77, 2.85], "Pt": [2.48], "Al": [2.66], "O": [2.69, 2.69]}, "next_atom_beyond_those_A": 3.29, "Voronoi_volume_A3": 16.6, "Bader_charge_e": 0.12, "moment_muB": 0.61}, "top_over_the_lowest_form_eV": {"r²SCAN": 1.65}}, {"hop": 4, "between_forms": ["B", "C"], "atoms_that_move_A": [["Pt", 2.5]], "Pt_at_the_top": {"height_A": -0.98, "neighbours_A": {"Rh": [2.46, 2.47, 2.48, 2.81, 2.9], "Al": [2.66], "O": [2.72, 2.81]}, "next_atom_beyond_those_A": 3.27, "Voronoi_volume_A3": 16.9, "Bader_charge_e": -0.28, "moment_muB": 0.01}, "top_over_its_two_ends_eV": {"r²SCAN": [1.64, 1.63]}, "top_over_the_lowest_form_eV": {"r²SCAN": 1.67}}], "lowest_route_along_[-101]": {"hops_in_a_repeat": 10, "repeat_A": {"[-101]": 4.03, "[1-21]": 2.33}, "highest_hop": 4, "migration_barrier_eV": {"r²SCAN": 1.67, "PBEsol": 1.73, "RPBE": 1.48}}, "lowest_route_along_[1-21]": {"hops_in_a_repeat": 10, "repeat_A": {"[-101]": 4.03, "[1-21]": 2.33}, "highest_hop": 4, "migration_barrier_eV": {"r²SCAN": 1.67, "PBEsol": 1.73, "RPBE": 1.48}}}, {"defect": "Pt as an interstitial, or on a site beside an interstitial Rh atom", "not_calculated": "The learned potential put this defect's forms, and any routes that it found, over 1 eV above another's."}], "result": {"in the perfect crystal": {"carried_in_r²SCAN_by": "Pt in place of Rh, with one Rh vacancy", "activation_energy_eV": {"r²SCAN": 3.6, "PBEsol": 3.98, "RPBE": 3.35}}, "along [-101]": {"carried_in_r²SCAN_by": "Pt in place of Rh, with one Rh vacancy", "activation_energy_eV": {"r²SCAN": 2.64, "PBEsol": 2.75, "RPBE": 2.33}}, "along [1-21]": {"carried_in_r²SCAN_by": "Pt in place of Rh, with one Rh vacancy", "activation_energy_eV": {"r²SCAN": 2.64, "PBEsol": 2.75, "RPBE": 2.33}}, "segregation_energy_eV_negative_if_bound": {"r²SCAN": 0.02, "PBEsol": 0.02, "RPBE": -0.02}, "easiest_top_over_the_lowest_state_in_the_perfect_crystal_eV": {"r²SCAN": 2.65, "PBEsol": 2.77, "RPBE": 2.31}, "easiest_direction_less_the_perfect_crystal_eV": {"r²SCAN": -0.97, "PBEsol": -1.23, "RPBE": -1.02}, "agreement": "The methods agree on the sign. In r²SCAN, PBEsol and RPBE the activation energy is lower along the interface. They span 0.26 eV, or 21% of the largest.", "with_the_segregation_energy_counted": {"about": "That difference plus the segregation energy is the change in the activation energy of the flux of Pt, while it's dilute and in equilibrium with the perfect crystal. A strongly bound one soon fills its sites, and then gains less.", "easiest_direction_less_the_perfect_crystal_eV": {"r²SCAN": -0.95, "PBEsol": -1.21, "RPBE": -1.04}, "agreement": "The methods agree on the sign. In r²SCAN, PBEsol and RPBE that flux has a lower activation energy along the interface. They span 0.26 eV, or 21% of the largest."}, "log10_rates": {"about": "The common logarithm of (kT/h) exp(−E/kT), per second, with that activation energy as E. The prefactor is assumed, and entropies and correlation are left out, so it may be off by a few powers of ten.", "at_100_C": {"easiest direction": {"r²SCAN": -22.8, "PBEsol": -24.3, "RPBE": -18.6, "spread": 5.7}, "perfect crystal": {"r²SCAN": -35.7, "PBEsol": -40.9, "RPBE": -32.4, "spread": 8.5}}, "at_400_C": {"easiest direction": {"r²SCAN": -6.6, "PBEsol": -7.4, "RPBE": -4.3, "spread": 3.1}, "perfect crystal": {"r²SCAN": -13.8, "PBEsol": -16.7, "RPBE": -11.9, "spread": 4.8}}}}, "structures": {"of": "Pt in place of Rh, with one Rh vacancy, at the interface, relaxed in r²SCAN", "cell_A": [[8.0621, 4.6546, 0.0], [-8.0621, 4.6546, 0.0], [0.0, 0.0, 24.9]], "interface_at_z_A": 12.45, "symbols": "O O O Al O O O Al O O O Al O O O Al Rh Rh Rh Rh Rh Rh Rh Rh Rh Rh Rh Rh Al O O O Al Al O O O Al Al O O O Al Al Al O O O Al Al O O O Al Al O O O Al Al Al O O O Al Al O O O Al Al O O O Al Al Al O O O Al Al O O O Al Al O O O Al Al Rh Rh Rh Rh Rh Rh Rh Rh Rh Rh Rh Rh Rh Rh Rh Rh Rh Rh Rh Rh Rh Rh Rh Rh Rh Rh Rh Rh Rh Rh Rh Rh Rh Rh Rh Rh Rh Rh Rh Rh Rh Rh Rh Rh Rh Rh Rh Rh Rh Rh Rh Rh Rh Rh Rh Rh Rh Rh Rh Rh Rh Rh Rh Rh Rh Rh Rh Rh Rh Rh Pt", "lowest_form_A": [[1.31, 0.84, 20.36], [2.65, 3.04, 20.36], [0.08, 3.1, 20.36], [-1.34, 2.33, 20.96], [-2.72, 3.17, 20.36], [-1.38, 5.37, 20.36], [-3.95, 5.43, 20.36], [-5.37, 4.66, 20.96], [5.34, 3.17, 20.36], [6.68, 5.37, 20.36], [4.11, 5.43, 20.36], [2.69, 4.66, 20.96], [1.31, 5.5, 20.36], [2.65, 7.69, 20.36], [0.08, 7.76, 20.36], [-1.34, 6.98, 20.96], [1.34, 3.87, 23.28], [0.01, 1.55, 23.28], [2.69, 1.56, 23.28], [-2.7, 6.2, 23.28], [-4.02, 3.88, 23.28], [-1.34, 3.89, 23.28], [5.37, 6.2, 23.28], [4.04, 3.88, 23.28], [6.72, 3.89, 23.28], [1.34, 8.53, 23.28], [0.01, 6.2, 23.28], [2.69, 6.22, 23.28], [0.01, 0.11, 13.3], [1.44, 3.79, 13.8], [0.05, 1.69, 13.88], [2.56, 1.52, 13.8], [-1.33, 2.33, 14.8], [1.33, 2.32, 15.05], [-1.35, 0.88, 16.0], [-0.09, 3.08, 16.0], [-2.61, 3.06, 15.97], [0.0, 0.0, 16.91], [-1.34, 2.33, 17.4], [0.02, 1.45, 18.19], [2.78, 1.63, 18.18], [1.24, 3.92, 18.19], [1.34, 2.33, 19.24], [0.0, 0.0, 19.49], [-4.01, 2.33, 13.42], [-2.6, 6.13, 13.8], [-4.0, 4.0, 13.8], [-1.47, 3.85, 13.8], [-5.39, 4.66, 14.78], [-2.68, 4.66, 15.05], [-5.37, 3.2, 15.96], [-4.12, 5.4, 15.96], [-6.62, 5.38, 15.99], [-4.03, 2.33, 16.91], [-5.38, 4.66, 17.39], [-4.01, 3.78, 18.18], [-1.26, 3.96, 18.19], [-2.79, 6.25, 18.18], [-2.69, 4.66, 19.24], [-4.03, 2.33, 19.49], [4.03, 2.33, 13.42], [5.48, 6.12, 13.8], [4.08, 4.0, 13.8], [6.64, 3.88, 13.78], [2.69, 4.66, 14.79], [5.39, 4.66, 15.04], [2.69, 3.2, 15.97], [3.95, 5.39, 15.96], [1.43, 5.38, 15.96], [4.04, 2.33, 16.91], [2.69, 4.66, 17.39], [4.05, 3.78, 18.18], [6.8, 3.95, 18.18], [5.27, 6.25, 18.19], [5.38, 4.66, 19.24], [4.03, 2.33, 19.49], [0.0, 4.64, 13.44], [1.4, 8.48, 13.78], [0.04, 6.32, 13.8], [2.58, 6.18, 13.8], [-1.33, 7.0, 14.77], [1.34, 7.0, 15.03], [-1.33, 5.54, 15.96], [-0.09, 7.72, 15.97], [-2.6, 7.71, 15.96], [0.0, 4.67, 16.92], [-1.34, 6.99, 17.38], [0.02, 6.1, 18.18], [2.77, 6.28, 18.18], [1.24, 8.57, 18.18], [1.34, 6.98, 19.24], [0.0, 4.66, 19.49], [-1.34, 0.78, 0.54], [-2.68, 3.09, 0.55], [-0.01, 3.09, 0.54], [0.0, -0.01, 2.72], [-1.34, 2.32, 2.74], [1.34, 2.32, 2.72], [-2.69, 1.53, 4.93], [0.0, 1.54, 4.93], [2.69, 1.53, 4.93], [-1.35, 0.76, 7.13], [-2.69, 3.08, 7.13], [0.0, 3.08, 7.14], [-1.33, 2.31, 9.34], [1.32, 2.31, 9.33], [-2.56, 1.48, 11.49], [2.55, 1.49, 11.5], [-5.37, 3.11, 0.55], [-6.71, 5.42, 0.54], [-4.04, 5.42, 0.55], [-4.03, 2.32, 2.72], [-5.37, 4.64, 2.74], [-2.69, 4.64, 2.72], [-6.72, 3.86, 4.93], [-4.03, 3.86, 4.94], [-1.34, 3.86, 4.93], [-5.38, 3.09, 7.14], [-6.71, 5.41, 7.13], [-4.03, 5.42, 7.14], [-4.03, 2.31, 9.34], [-5.37, 4.65, 9.33], [-2.69, 4.63, 9.31], [-6.65, 3.81, 11.5], [-4.03, 3.94, 11.5], [-1.39, 3.78, 11.48], [2.69, 3.11, 0.55], [1.35, 5.42, 0.55], [4.02, 5.42, 0.55], [4.03, 2.32, 2.72], [2.69, 4.64, 2.74], [5.37, 4.64, 2.72], [1.34, 3.86, 4.93], [4.03, 3.86, 4.94], [6.72, 3.86, 4.93], [2.69, 3.09, 7.13], [1.35, 5.4, 7.14], [4.03, 5.42, 7.14], [4.03, 2.31, 9.34], [2.69, 4.63, 9.32], [5.37, 4.65, 9.32], [1.38, 3.78, 11.48], [4.03, 3.94, 11.5], [6.65, 3.82, 11.5], [-1.34, 5.44, 0.55], [-2.68, 7.74, 0.55], [-0.01, 7.75, 0.54], [0.0, 4.65, 2.72], [-1.34, 6.97, 2.74], [1.34, 6.97, 2.72], [-2.69, 6.19, 4.93], [0.0, 6.2, 4.94], [2.69, 6.19, 4.93], [-1.34, 5.4, 7.14], [-2.68, 7.74, 7.14], [-0.0, 7.72, 7.12], [-0.0, 4.62, 9.35], [-1.34, 6.95, 9.32], [1.34, 6.95, 9.31], [-2.61, 6.12, 11.51], [0.0, 6.26, 11.5], [2.61, 6.12, 11.51], [0.0, 0.01, 9.38]], "top_of_the_easiest_route_A": [[1.31, 0.84, 20.36], [2.65, 3.04, 20.36], [0.08, 3.1, 20.36], [-1.34, 2.33, 20.96], [-2.72, 3.17, 20.36], [-1.38, 5.37, 20.36], [-3.95, 5.43, 20.36], [-5.37, 4.66, 20.96], [5.34, 3.17, 20.36], [6.68, 5.37, 20.36], [4.11, 5.43, 20.36], [2.69, 4.66, 20.96], [1.31, 5.5, 20.36], [2.65, 7.69, 20.36], [0.08, 7.76, 20.36], [-1.34, 6.98, 20.96], [1.34, 3.87, 23.28], [0.01, 1.55, 23.28], [2.69, 1.56, 23.28], [-2.7, 6.2, 23.28], [-4.02, 3.88, 23.28], [-1.34, 3.89, 23.28], [5.37, 6.2, 23.28], [4.04, 3.88, 23.28], [6.72, 3.89, 23.28], [1.34, 8.53, 23.28], [0.01, 6.2, 23.28], [2.69, 6.22, 23.28], [0.0, 0.08, 13.35], [1.46, 3.78, 13.79], [0.06, 1.66, 13.93], [2.57, 1.5, 13.79], [-1.33, 2.32, 14.83], [1.35, 2.31, 15.07], [-1.34, 0.87, 16.03], [-0.07, 3.07, 16.01], [-2.6, 3.05, 16.0], [0.01, -0.01, 16.91], [-1.34, 2.33, 17.41], [0.03, 1.44, 18.2], [2.78, 1.62, 18.18], [1.25, 3.92, 18.18], [1.35, 2.33, 19.24], [0.0, 0.0, 19.49], [-3.93, 2.26, 13.3], [-2.6, 6.11, 13.81], [-3.99, 3.94, 13.77], [-1.46, 3.83, 13.82], [-5.37, 4.62, 14.76], [-2.68, 4.64, 15.04], [-5.36, 3.19, 15.95], [-4.11, 5.38, 15.95], [-6.61, 5.36, 15.99], [-4.03, 2.33, 16.9], [-5.38, 4.65, 17.38], [-4.01, 3.77, 18.18], [-1.25, 3.95, 18.2], [-2.78, 6.24, 18.18], [-2.69, 4.65, 19.24], [-4.03, 2.33, 19.49], [4.03, 2.33, 13.43], [5.51, 6.1, 13.86], [4.09, 4.0, 13.79], [6.64, 3.84, 13.8], [2.7, 4.66, 14.78], [5.4, 4.66, 15.06], [2.71, 3.19, 15.96], [3.95, 5.38, 15.98], [1.43, 5.37, 15.95], [4.04, 2.32, 16.9], [2.7, 4.65, 17.39], [4.06, 3.77, 18.18], [6.81, 3.94, 18.19], [5.27, 6.24, 18.2], [5.38, 4.65, 19.24], [4.03, 2.33, 19.49], [0.01, 4.62, 13.46], [1.4, 8.46, 13.77], [0.05, 6.3, 13.8], [2.62, 6.18, 13.77], [-1.33, 6.98, 14.78], [1.36, 6.98, 15.02], [-1.33, 5.52, 15.97], [-0.08, 7.71, 15.97], [-2.6, 7.7, 15.96], [0.01, 4.66, 16.92], [-1.34, 6.98, 17.39], [0.02, 6.1, 18.18], [2.77, 6.28, 18.18], [1.25, 8.57, 18.19], [1.35, 6.98, 19.24], [0.0, 4.66, 19.49], [-1.35, 0.79, 0.54], [-2.68, 3.1, 0.54], [-0.02, 3.1, 0.54], [-0.02, 0.0, 2.72], [-1.36, 2.33, 2.73], [1.33, 2.33, 2.71], [-2.71, 1.56, 4.92], [-0.02, 1.56, 4.92], [2.66, 1.56, 4.93], [-1.37, 0.78, 7.11], [-2.72, 3.12, 7.1], [-0.0, 3.12, 7.1], [-0.04, 0.03, 9.38], [-1.37, 2.38, 9.16], [1.3, 2.34, 9.31], [2.55, 1.5, 11.5], [-5.38, 3.12, 0.54], [-6.72, 5.43, 0.54], [-4.05, 5.43, 0.54], [-4.04, 2.33, 2.72], [-5.39, 4.66, 2.73], [-2.7, 4.66, 2.71], [-6.73, 3.88, 4.94], [-4.05, 3.89, 4.92], [-1.36, 3.89, 4.91], [-5.4, 3.11, 7.13], [-6.75, 5.44, 7.14], [-4.06, 5.45, 7.13], [-4.05, 2.33, 9.33], [-5.42, 4.67, 9.33], [-2.74, 4.65, 9.29], [-6.68, 3.82, 11.48], [-4.07, 3.92, 11.48], [-1.43, 3.92, 11.47], [2.68, 3.12, 0.54], [1.35, 5.43, 0.55], [4.01, 5.43, 0.54], [4.02, 2.34, 2.72], [2.68, 4.66, 2.73], [5.36, 4.66, 2.72], [1.33, 3.89, 4.92], [4.01, 3.88, 4.94], [6.7, 3.88, 4.93], [2.67, 3.11, 7.13], [1.33, 5.44, 7.13], [4.01, 5.44, 7.14], [4.0, 2.35, 9.34], [2.68, 4.66, 9.34], [5.38, 4.7, 9.36], [1.36, 3.77, 11.48], [4.02, 4.01, 11.5], [6.61, 3.66, 11.55], [-1.35, 5.45, 0.54], [-2.68, 7.75, 0.55], [-0.02, 7.76, 0.55], [-0.01, 4.66, 2.72], [-1.36, 6.98, 2.74], [1.33, 6.99, 2.72], [-2.71, 6.22, 4.94], [-0.02, 6.22, 4.93], [2.67, 6.21, 4.93], [-1.36, 5.44, 7.13], [-2.71, 7.77, 7.16], [-0.03, 7.77, 7.15], [-0.01, 4.66, 9.33], [-1.37, 6.97, 9.32], [1.31, 6.99, 9.3], [-2.7, 6.13, 11.48], [-0.04, 6.22, 11.5], [2.58, 6.14, 11.5], [-1.27, 1.46, 11.46]]}, "run_times": ["search for forms and paths on the learned potential PET-MAD, 16 runs (107 to 164 atoms): 3 to 2,463 s each on 8 vCPUs (AMD EPYC, Intel Xeon).", "search for forms and paths on the learned potential PET-MAD, 2 runs (163 to 165 atoms): 644 to 8,719 s each on 16 vCPUs (AMD EPYC).", "force constants on the learned potential PET-MAD, from which DFT's optimiser starts, 13 runs (163 to 164 atoms): 58 to 194 s each on 8 vCPUs (AMD EPYC, Intel Xeon).", "r²SCAN relaxations of forms, paths and saddles in the DFT code, 14 runs (163 to 164 atoms): 16 to 138 s each on one H100.", "r²SCAN single point, with a search for lower electronic states, in the DFT code, 19 runs (107 to 164 atoms): 42 to 149 s each on one H100.", "PBEsol stresses of the perfect crystal, for its lattice, in the DFT code (1 atoms): 6 s on 16 vCPUs (AMD EPYC).", "PBEsol single point, with a search for lower electronic states, in the DFT code, 10 runs (107 to 164 atoms): 22 to 35 s each on one H100.", "RPBE stresses of the perfect crystal, for its lattice, in the DFT code (1 atoms): 5 s on 16 vCPUs (AMD EPYC).", "RPBE single point, with a search for lower electronic states, in the DFT code, 10 runs (107 to 164 atoms): 24 to 44 s each on one H100.", "r²SCAN single point, with a search for lower electronic states, in the DFT code, in which at least one calculation stopped for want of memory (164 atoms): 2,712 s on 16 vCPUs (AMD EPYC).", "PBEsol single point, with a search for lower electronic states, in the DFT code (164 atoms): 34 s on one H200.", "RPBE single point, with a search for lower electronic states, in the DFT code (164 atoms): 40 s on one H200.", "r²SCAN relaxations of forms, paths and saddles in the DFT code, 9 runs (107 to 108 atoms): 413 to 934 s each on 8 vCPUs (AMD EPYC 9755).", "r²SCAN single point, with a search for lower electronic states, in the DFT code (108 atoms): 765 s on 16 vCPUs (Intel Xeon)."]}